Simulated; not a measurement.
{"formula": "Ti5GaSn2", "space_group": "I4/mcm", "property": "magnetic ground state among collinear orders", "method": {"name": "r²SCAN", "program": "dft", "known_error": "On metals with no moment on V to Ni or in an f shell in our tests, it told rightly whether a magnet has a net moment or is an antiferromagnet in 4 of 7, gave moments to 7 of 18 that have no magnetic order, and made weak magnets' moments several times too large. Its competing phases and elements may have used any of our builds. Put on one zero, their energies agreed within 0.13 meV per atom in nine of ten, but about one magnetic run in fifty ended in another state."}, "notes": ["The moments are spins alone, and a site's is that within a sphere whose radius is about 0.4 of its atom's shortest bond.", "A label such as Ti1 counts that element's sites, in the structure's order.", "The values with spin–orbit coupling rest on a further run, with no atom moved and the spins started along c. All the others leave it out.", "r²SCAN can give a metal moments that are too large, or that the real one lacks, and can choose the wrong order."], "caution": "Some of these results are doubtful; see the notes after them.", "values": {"magnetic_order": "antiferromagnetic", "kind_of_order_is_decided_in_this_method": false, "net_moment_μB_per_formula_unit": 0.0, "site_moments_μB": {"Ti1": [0.09, -0.09], "Ti2": [0.55, -0.55]}, "with_spin_orbit": {"sizes_of_spin_moments_μB": {"Ti": {"from": 0.13, "to": 0.54}}}, "without_it_on_the_same_k_points": {"sizes_of_spin_moments_μB": {"Ti": {"from": 0.13, "to": 0.54}}}, "list_of_orders": [{"order": "spins opposed in none of the Ti2–Ti2 pairs at 3.12 Å, all of the Ti1–Ti2 pairs at 3.34 Å, all of the Ti2–Ti2 pairs at 3.35 Å and all at 4.58 Å", "energy_meV_per_magnetic_atom": -3.0}, {"order": "spins opposed in none of the Ti2–Ti2 pairs at 3.12 Å, all of the Ti1–Ti2 pairs at 3.34 Å, none of the Ti2–Ti2 pairs at 3.35 Å and none at 4.58 Å", "energy_meV_per_magnetic_atom": 0}, {"order": "spins opposed in half of the Ti2–Ti2 pairs at 3.12 Å, half at 3.35 Å and half at 4.58 Å (0.4 μB on only 4/5 of the Ti)", "energy_meV_per_magnetic_atom": 0.6}]}, "structure": {"cell": {"a": 10.571, "c": 5.12}, "sites": [["Ti", "4b", 0, 0.5, 0.25], ["Ti", "16k", 0.0735, 0.2162, 0], ["Ga", "4a", 0, 0, 0.25], ["Sn", "8h", 0.165, 0.665, 0]], "relaxed_in": "r²SCAN", "starting_structure": "a guess, made by putting other elements into another crystal's structure, and relaxing or resizing it with learned potentials"}, "ground_state": {"method": "r²SCAN", "program": "dft", "energy_above_hull_meV_per_atom": 0}, "notes_on_the_results": {"notes": ["By their coarse meshes of k-points, the list's energies can be several meV off.", "The magnetic order is undecided, since the lowest states are too close to rank with confidence. One of them has a net moment of 1.4 μB per formula unit, and the values are for another. Spins are parallel out to 3.14 Å, and opposed in all of the Ti2–Ti2 pairs at 3.33 Å and in all at 3.41 Å.", "This is the lowest state found from 76 collinear starts. The list's distances and energies, per magnetic atom, are from rougher runs with fewer k-points, on the structure relaxed from parallel spins. The order that ends lowest has none of Ti2–Ti2 at 3.12 Å, all at 3.35 Å and all at 4.58 Å opposed. With the two compared states relaxed and with the full k-points, this state lies 4.3 meV per magnetic atom below the state that parallel spins led to. Some spins of a parallel start turned over by themselves, so there is no relaxed parallel state to compare with. One of the rougher runs did end with its spins parallel (0.2 to 0.6 μB on only 3/5 of the Ti), at +2.1 on the list's scale. The list leaves out further states, from +1.3 up. The atoms that count as magnetic here are 4/5 of the Ti."]}}